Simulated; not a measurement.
{"material": "amorphous Si₈₈La₁₂ oxynitride with 22% N", "family": "silicate, aluminate and oxynitride glasses", "design": {"Al": 0, "Mg": 0, "Sr": 0, "La": 12, "Y": 0, "Sc": 0, "Ta": 0, "Ti": 0, "nitrogen": 22}, "nominal_atomic_percent": {"Si": 32.03, "La": 4.37, "O": 49.61, "N": 13.99}, "method": "One small cell of this glass, which a learned potential quenched from the melt. r²SCAN in the DFT code relaxed the atoms without spin, in a cell whose volume the potential had set, and HSE06 was run on the result. A gap lies between a cell's highest filled and lowest empty levels at Γ, so tail and defect states count. The formation energy is from the elements' crystals and O₂ and N₂ molecules, with no correction. The quench is many orders of magnitude faster than any real melt's, and the glass has no hydrogen or pores, so a deposited film may be denser or lighter. This composition may crystallise, unmix or lose nitrogen when it is really melted.", "check_against_measurements": "None of these values has been checked against measurements.", "atoms_in_the_cell": {"La": 3, "N": 11, "O": 40, "Si": 26}, "shows_crystalline_order": false, "formation_energy_ev_per_atom": -2.523, "r2scan_gap_ev": 3.368, "hse06_gap_ev": 4.362, "relaxation": {"converged": true, "steps": 18, "energy_change_ev": -0.319, "largest_force_left_ev_per_angstrom": 0.04}, "structure_from_the_learned_potential": {"cubic_cell_side_angstrom": 10.326, "positions_angstrom": {"La": [[4.352, 4.679, 1.862], [7.897, 7.277, 4.799], [0.356, 5.892, 1.915]], "N": [[8.776, 5.347, 0.489], [4.241, 8.649, 7.308], [10.223, 0.286, 4.345], [5.135, 0.223, 3.626], [3.247, 7.118, 5.724], [5.984, 0.916, 6.334], [5.87, 6.172, 6.457], [6.343, 3.892, 0.738], [8.503, 10.303, 1.975], [7.691, 1.853, 4.062], [4.045, 4.192, 9.851]], "O": [[0.862, 3.322, 3.29], [4.248, 8.821, 10.059], [1.937, 7.663, 8.247], [7.523, 9.813, 4.475], [3.321, 1.539, 7.366], [6.859, 4.335, 4.969], [0.457, 1.211, 1.513], [4.258, 5.032, 4.561], [4.634, 2.702, 2.765], [8.734, 2.665, 1.185], [8.462, 0.092, 7.314], [4.865, 3.407, 6.444], [6.466, 8.467, 2.234], [6.651, 8.537, 6.474], [3.824, 8.538, 2.323], [1.733, 3.241, 8.684], [9.423, 3.832, 5.094], [1.844, 8.855, 0.429], [8.056, 8.091, 0.202], [0.545, 1.205, 7.713], [8.923, 7.65, 2.665], [2.494, 1.311, 3.233], [1.47, 2.783, 5.973], [9.92, 8.007, 5.443], [0.018, 7.128, 10.005], [1.725, 9.367, 6.149], [8.208, 4.419, 2.86], [5.556, 2.22, 8.719], [2.274, 2.967, 1.096], [8.145, 6.574, 8.343], [6.471, 4.556, 8.464], [6.265, 9.754, 8.684], [2.534, 6.114, 3.031], [3.765, 0.508, 1.243], [5.706, 7.094, 9.0], [9.106, 0.898, 9.733], [1.435, 5.156, 5.096], [0.057, 9.271, 8.715], [5.386, 7.9, 4.44], [1.717, 5.23, 0.276]], "Si": [[5.598, 3.663, 9.555], [6.877, 10.006, 7.201], [1.49, 2.157, 2.283], [8.054, 3.506, 4.221], [8.022, 8.651, 1.726], [8.707, 0.42, 3.683], [9.694, 0.335, 8.359], [8.728, 6.723, 9.894], [4.986, 7.666, 6.067], [6.575, 6.098, 8.067], [2.646, 8.202, 6.882], [7.93, 4.087, 1.194], [9.242, 1.171, 0.976], [4.056, 1.223, 2.715], [0.366, 9.381, 5.272], [4.914, 1.979, 7.24], [6.42, 0.79, 4.656], [5.43, 4.688, 5.674], [1.032, 8.25, 9.446], [5.191, 8.894, 3.15], [2.422, 3.913, 10.007], [0.718, 3.702, 4.904], [1.812, 2.183, 7.448], [2.818, 5.926, 4.616], [3.351, 9.294, 0.943], [5.123, 8.598, 8.767]]}}, "structure_relaxed_by_dft": {"cubic_cell_side_angstrom": 10.326, "positions_angstrom": {"La": [[4.617, 4.596, 1.895], [7.996, 7.349, 4.892], [0.551, 5.962, 1.766]], "N": [[8.762, 5.4, 0.595], [4.279, 8.607, 7.147], [10.163, 0.435, 4.385], [5.095, 0.111, 3.624], [3.092, 7.099, 5.638], [5.98, 0.836, 6.329], [5.73, 6.135, 6.502], [6.475, 3.675, 0.629], [8.545, 0.043, 1.968], [7.596, 1.837, 4.06], [4.129, 4.147, 9.928]], "O": [[0.841, 3.289, 3.282], [4.075, 8.984, 9.828], [1.888, 7.878, 8.169], [7.527, 9.81, 4.43], [3.286, 1.447, 7.319], [6.776, 4.215, 5.137], [0.565, 1.188, 1.464], [4.181, 4.961, 4.635], [4.761, 2.579, 2.795], [8.937, 2.777, 1.467], [8.494, 0.206, 7.43], [4.739, 3.331, 6.482], [6.581, 8.425, 2.282], [6.966, 8.527, 6.551], [3.983, 8.384, 2.16], [1.827, 3.196, 8.702], [9.339, 3.822, 4.975], [1.84, 8.636, 0.524], [8.126, 8.115, 0.237], [0.573, 1.198, 7.694], [9.052, 7.751, 2.738], [2.524, 1.362, 3.275], [1.414, 2.86, 6.001], [9.961, 8.183, 5.582], [10.325, 7.076, 9.83], [1.815, 9.509, 6.02], [7.782, 4.459, 2.892], [5.529, 2.137, 8.681], [2.312, 3.052, 1.154], [8.044, 6.534, 8.397], [6.39, 4.539, 8.41], [6.25, 9.744, 8.669], [2.641, 6.037, 2.959], [3.679, 0.424, 1.289], [5.612, 7.117, 9.015], [9.103, 1.23, 9.76], [1.309, 5.177, 4.978], [0.037, 9.467, 9.047], [5.384, 7.825, 4.429], [1.77, 5.273, 0.102]], "Si": [[5.636, 3.566, 9.518], [6.967, 9.992, 7.232], [1.534, 2.179, 2.285], [7.901, 3.498, 4.215], [8.134, 8.677, 1.761], [8.664, 0.48, 3.677], [9.696, 0.476, 8.475], [8.704, 6.706, 9.905], [4.785, 7.485, 5.947], [6.479, 6.099, 8.1], [2.619, 8.293, 6.786], [7.95, 4.083, 1.233], [9.318, 1.274, 1.031], [4.054, 1.166, 2.73], [0.372, 9.551, 5.297], [4.88, 1.888, 7.222], [6.376, 0.718, 4.647], [5.342, 4.613, 5.752], [1.003, 8.277, 9.456], [5.249, 8.809, 3.108], [2.504, 3.911, 10.014], [0.641, 3.69, 4.861], [1.825, 2.191, 7.434], [2.75, 5.849, 4.545], [3.354, 9.214, 0.892], [5.083, 8.617, 8.667]]}}, "run_times": ["a learned potential's quench at 7 K/ps in LAMMPS, 4 melts to a run, 4 runs (401 to 404 atoms): 4,142 to 4,609 s each on 4 vCPUs (AMD EPYC).", "a learned potential's quench of 6 small cells in LAMMPS (80 atoms): 329 s on 4 vCPUs (AMD EPYC).", "r²SCAN relaxation, 6 runs (80 to 82 atoms): 29 to 79 s each on 16 vCPUs (AMD EPYC, Intel Xeon).", "r²SCAN single point, 6 runs (80 to 82 atoms): 7 to 12 s each on 16 vCPUs (AMD EPYC, Intel Xeon).", "HSE06 single point, 6 runs (80 to 82 atoms): 14 to 28 s each on 16 vCPUs (AMD EPYC, Intel Xeon)."]}